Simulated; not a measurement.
{"material": "P6₃/mcm Ti₅Si₃(10-10) on Pnma Ca₂Si(011)", "family": "metals on semiconductors and insulators", "design": {"substrate": "Ca2Si", "film": "Ti5Si3", "fit": 1}, "method": "One abrupt interface between two stoichiometric slabs in vacuum, at 0 K, with the film strained to the substrate. Indices are on the axes of each space group's standard setting. Each crystal was relaxed beforehand in r²SCAN+rVV10 in VASP. The learned potential PET-MAD ranked its faces and endings, and with D3 chose the arrangement, and but for magnetic metals and some other magnets set the film's thinning and inner displacements and each slab's far face, which DFT holds as they are. r²SCAN+rVV10 in our DFT code (PAW, 480 eV, dipole correction) relaxed up to 6 Å on each side of the interface, and the same atoms of each slab alone, for up to three pairs of endings. The values are those of the pair with the highest work of separation less the cost of its two cuts, which is the potential's less what the bare slabs gain in DFT. Band edges are those of the unstrained bulk crystals in HSE06, plus any spin–orbit shift from r²SCAN in VASP, lined up by the atoms' potentials in each slab's middle, and followed to the interface along any field there.", "check_against_measurements": {"summary": "The barriers were compared with published measurements on 249 pairs, whatever face was measured and with a pair's two barriers related by its measured gap, and were 0.45 eV off for electrons and 0.53 for holes (root mean square), with the largest misses on wide gaps. Their differences between two substrates under one metal beat predicting none, though for electrons only narrowly without the gaps of over 5 eV, but those between two metals on one substrate didn't: they were 0.44 eV off against 0.38, though 70% of those measured at 0.2 eV or more had the right sign. The works were compared with those of 62 pairs, mostly from liquid drops on ceramics or glass and then raised by 28% (the median by which the solid metals' calculated surface energies exceed their liquids' measured surface tensions), and were 0.76 J/m² too high on average, most of all on nitrides, SiC and diamond, and their differences were worse than predicting none (1.04 against 0.54 J/m²). The dipole is unchecked. Where two metals' barriers were calculated to differ by 0.65 eV or more, the measured difference was typically a third of that, so a ranking of metals is the calculation's, and may not hold in real contacts. The 25 electron barriers that were calculated at 0.6 eV or less, with 1.5 eV or more for holes, were 0.5 eV too low on average. About a fifth of the library was added after this comparison: most of its magnets, ordered alloys and semimetals, every crystal of over 24 atoms, and those with Pr, Nd or a noble gas. Eleven electron barriers with those metals, seven of them Cr's, were then 0.77 eV off, or 0.43 without Cr on BN, which was 2.2 eV too low. Three more were stopped unfinished.", "properties": {"electron barrier": {"bar": "missed, with an error in a change of substrate of 0.63 eV, against a bar of 0.40 and 1.31 for predicting no change", "least_change_taken_as_resolved": "0.65 eV"}, "hole barrier": {"bar": "missed, with an error in a change of substrate of 0.80 eV, against a bar of 0.40 and 1.71 for predicting no change", "least_change_taken_as_resolved": "0.8 eV"}}, "failed": {"a barrier's change between two metals on one substrate": "an error of 0.44 eV, against a bar of 0.40 and 0.38 for predicting no change", "work of separation": "an error in a change of 1.04 J/m², against a bar of 0.45 and 0.54 for predicting no change"}}, "known_limit": "Against measurements of liquid metals on crystals with a gap, this method's works of separation did worse than predicting no change. They are those of ideal, clean faces, and can be many times the measured ones, above all on diamond, SiC and nitrides.", "warnings": ["Nothing tests how far the two crystals would react in time, or whether this interface could be grown. Other faces, endings or oxygen contents can give very different values."], "caution": "Some of these results are doubtful; see the notes after them.", "substrate": {"formula": "Ca2Si", "space_group": "Pnma", "lattice_lengths_A": [7.59, 4.809, 8.998], "face": "(011)", "cells_in_the_ending": 1, "outer_planes_before_relaxing": "Ca₂, Ca₂Si₂ at 1.1 Å, Ca₂Si₂ at 2.5 Å", "on_the_relaxed_bare_face": "each element's outermost atom lies at a depth of 0.0 Å for Ca and 0.9 Å for Si", "hse06_gap_eV": 0.68, "r2scan_rvv10_gap_without_spin_orbit_coupling_eV": 0.5, "spin_orbit_coupling_included": false, "bare_ionisation_energy_eV": 2.51, "bare_electron_affinity_eV": 1.84}, "film": {"formula": "Ti5Si3", "space_group": "P6_3/mcm", "lattice_lengths_A": [7.44, 7.44, 5.104], "face": "(10-10)", "cells_in_the_ending": 1, "outer_planes_before_relaxing": "Ti₂, Ti₂ at 0.5 Å, Si₂ at 0.9 Å, Si₂ at 2.3 Å", "on_the_relaxed_bare_face": "each element's outermost atom lies at a depth of 0.0 Å for Ti and 0.3 Å for Si", "note": "The lattice lengths are the unstrained crystal's, and the bare levels the strained film's.", "bare_work_function_eV": 3.75}, "fit": "2 cells of Ti₅Si₃(10-10) on 1 of Ca₂Si(011), with [1-210] along [100], in 77.4 Å² and 136 atoms; the film is strained by +2.0% and +0.0% in the plane and −0.7% along its normal", "values": {"electron_barrier_eV": 0.24, "hole_barrier_eV": 0.44, "work_of_separation_J_per_m2": 2.21, "shortest_distance_across_A": 2.68, "interface_dipole_eV": 1.68}, "standard_errors": {"work_of_separation_J_per_m2": 0.06, "electron_barrier_eV": 0.06, "hole_barrier_eV": 0.06, "interface_dipole_eV": 0.4, "shortest_distance_across_A": 0.09}, "definitions": {"electron_barrier_eV": "The substrate's conduction edge less the Fermi level.", "hole_barrier_eV": "The Fermi level less the substrate's valence edge.", "work_of_separation_J_per_m2": "The energy to part the interface into two relaxed slabs, with the film still strained.", "shortest_distance_across_A": "The shortest distance between an atom of the substrate and one of the film.", "interface_dipole_eV": "How far joining raises the film's levels against the substrate's, from where a common vacuum level puts them.", "standard_errors": "Rough allowances for tied endings, a field in a slab, charge in r²SCAN's bands or a semimetal's gap on the k-mesh. They aren't statistical, and leave out the method's own error."}, "search": ["the learned potential PET-MAD, with D3's dispersion, relaxed 30 placings of 3 pairs of endings, and has a work of separation of 2.28 J/m² for this one", "Ca₂Si ends, before relaxing and in one cell of its face, in Ca₂, Ca₂Si₂ at 1.1 Å, Ca₂Si₂ at 2.5 Å", "Ti₅Si₃ ends, before relaxing and in one cell of its face, in Ti₂, Ti₂ at 0.5 Å, Si₂ at 0.9 Å, Si₂ at 2.3 Å"], "other_endings": ["in the same DFT with Ti₅Si₃ ending in Si₂, Ti₂ at 0.4 Å, Ti₂ at 0.9 Å, Ti₂Si₂ at 2.5 Å, which ranks 0.13 J/m² behind: electron barrier 0.35 eV, hole barrier 0.33 eV, dipole +2.47 eV and work of separation 2.10 J/m², with a bare work function of 4.66 eV for Ti₅Si₃ and Si–Si nearest across (its joined cell's furthest atom, of Ca, moved 2.50 Å; less sure, for a rearranged joined cell)", "in the same DFT with Ti₅Si₃ ending in Ti₂Si₂, Ti₂ at 1.6 Å, Ti₂ at 2.1 Å, Si₂ at 2.5 Å, which ranks 0.50 J/m² behind: electron barrier 0.67 eV, hole barrier 0.01 eV, dipole +1.45 eV and work of separation 1.73 J/m², with a bare work function of 3.96 eV for Ti₅Si₃ and Ti–Si nearest across (its joined cell's furthest atom, of Ca, moved 1.31 Å; less sure, for charge in r²SCAN's own bands and a rearranged joined cell)", "another pair of endings ties with the first, in this ranking or in the potential's alone, so its values could have come first"], "bonding": "shortest distance across 2.68 Å (Ti–Si, the film's atom first); contacts within 1.17 times their covalent radii and 0.7 Å of both atoms' shortest: Ti–Si 7.7 per nm² at 2.68–2.78 Å, Si–Ca 5.2 per nm² at 2.82–2.94 Å, Ti–Ca 19.4 per nm² at 3.06–3.74 Å", "structure": {"cell_A": [[7.59, 0.0, 0.0], [0.0, 10.203, 0.0], [0.0, 0.0, 50.4]], "symbols": "Ca Ca Ca Ca Si Si Si Si Ca Ca Ca Ca Ca Ca Ca Ca Si Si Si Si Ca Ca Ca Ca Ca Ca Ca Ca Si Si Si Si Ca Ca Ca Ca Ca Ca Ca Ca Si Si Si Si Ca Ca Ca Ca Ca Ca Ca Ca Si Si Si Si Ca Ca Ca Ca Ca Ca Ca Ca Si Si Si Si Ca Ca Ca Ca Ti Ti Si Si Ti Ti Ti Ti Si Si Si Si Ti Ti Ti Ti Ti Ti Si Si Ti Ti Ti Ti Si Si Si Si Ti Ti Ti Ti Ti Ti Si Si Ti Ti Ti Ti Si Si Si Si Ti Ti Ti Ti Ti Ti Si Si Ti Ti Ti Ti Si Si Si Si Ti Ti Ti Ti", "substrate_atoms": 72, "positions_from_the_learned_potential_A": [[3.22, 3.83, 6.88], [0.57, 8.94, 6.89], [5.1, 6.7, 7.58], [6.28, 1.59, 7.58], [1.71, 1.43, 7.83], [2.09, 6.53, 7.83], [5.49, 4.1, 8.96], [5.89, 9.21, 8.96], [2.96, 9.15, 9.0], [0.84, 4.05, 9.0], [3.78, 2.07, 10.22], [0.02, 7.17, 10.23], [3.61, 5.92, 10.7], [0.19, 0.82, 10.7], [4.97, 9.04, 11.83], [6.42, 3.94, 11.83], [1.87, 3.71, 11.96], [1.92, 8.81, 11.96], [5.72, 6.5, 13.19], [5.67, 1.4, 13.19], [2.62, 1.17, 13.32], [1.17, 6.27, 13.32], [3.94, 4.25, 14.39], [7.44, 9.35, 14.39], [3.65, 8.22, 15.0], [0.15, 3.12, 15.0], [4.97, 1.11, 16.07], [6.42, 6.21, 16.07], [1.87, 5.98, 16.2], [1.92, 0.88, 16.2], [5.72, 8.76, 17.43], [5.67, 3.66, 17.43], [2.62, 3.43, 17.56], [1.17, 8.53, 17.56], [3.94, 6.52, 18.63], [7.44, 1.42, 18.63], [3.65, 0.28, 19.24], [0.15, 5.39, 19.24], [4.97, 3.37, 20.31], [6.42, 8.47, 20.31], [1.87, 8.24, 20.44], [1.92, 3.14, 20.44], [5.72, 0.83, 21.68], [5.67, 5.93, 21.68], [2.62, 5.7, 21.8], [1.17, 0.6, 21.8], [3.94, 8.79, 22.87], [7.44, 3.69, 22.87], [3.65, 2.55, 23.48], [0.15, 7.65, 23.48], [4.97, 5.64, 24.56], [6.42, 0.54, 24.56], [1.87, 0.31, 24.68], [1.92, 5.41, 24.68], [5.72, 3.09, 25.92], [5.67, 8.2, 25.92], [2.55, 7.97, 26.01], [1.06, 2.86, 25.99], [3.92, 0.81, 26.91], [7.42, 5.8, 27.31], [3.63, 4.79, 27.25], [0.08, 10.13, 27.76], [4.74, 7.92, 28.9], [7.46, 2.82, 30.32], [2.11, 2.62, 28.67], [1.92, 7.8, 28.81], [5.74, 5.36, 30.54], [5.84, 0.16, 30.55], [2.65, 0.08, 30.36], [2.58, 5.37, 30.38], [4.61, 2.72, 29.84], [7.3, 7.81, 30.56], [3.2, 5.3, 43.46], [6.66, 2.75, 43.46], [5.81, 5.3, 43.52], [4.06, 2.75, 43.52], [0.19, 5.29, 41.95], [2.09, 2.74, 41.95], [4.93, 1.47, 41.39], [4.93, 4.02, 41.39], [7.24, 2.74, 41.04], [2.62, 5.29, 41.04], [6.43, 5.3, 39.66], [3.43, 2.74, 39.65], [1.14, 1.47, 39.29], [1.14, 4.02, 39.29], [5.86, 2.75, 38.75], [4.0, 5.29, 38.75], [6.87, 5.29, 37.17], [3.0, 2.74, 37.16], [1.97, 5.29, 37.17], [0.3, 2.75, 37.17], [3.98, 5.3, 35.59], [5.87, 2.74, 35.59], [1.13, 1.47, 35.03], [1.13, 4.02, 35.03], [3.46, 2.75, 34.67], [6.38, 5.32, 34.69], [2.61, 5.3, 33.26], [7.24, 2.74, 33.26], [4.94, 1.44, 32.86], [4.93, 4.04, 32.86], [2.12, 2.74, 32.5], [0.12, 5.28, 32.51], [3.2, 0.2, 43.46], [6.66, 7.85, 43.46], [5.81, 0.2, 43.52], [4.06, 7.85, 43.52], [0.19, 0.19, 41.95], [2.09, 7.84, 41.95], [4.93, 6.57, 41.39], [4.93, 9.12, 41.39], [7.24, 7.84, 41.04], [2.62, 0.19, 41.04], [6.43, 0.2, 39.66], [3.43, 7.85, 39.65], [1.14, 6.57, 39.29], [1.14, 9.12, 39.29], [5.86, 7.85, 38.75], [4.0, 0.19, 38.75], [6.87, 0.2, 37.17], [3.0, 7.84, 37.16], [1.97, 0.2, 37.17], [0.3, 7.85, 37.17], [3.99, 0.2, 35.59], [5.84, 7.85, 35.64], [1.14, 6.57, 35.05], [1.14, 9.13, 35.05], [3.46, 7.85, 34.67], [6.39, 0.18, 34.69], [2.62, 0.19, 33.25], [7.21, 7.85, 33.36], [4.91, 6.57, 32.83], [4.93, 9.14, 32.84], [2.08, 7.84, 32.52], [0.13, 0.2, 32.51]], "relaxed_positions_A": [[3.22, 3.83, 6.88], [0.57, 8.94, 6.89], [5.1, 6.7, 7.58], [6.28, 1.59, 7.58], [1.71, 1.43, 7.83], [2.09, 6.53, 7.83], [5.49, 4.1, 8.96], [5.89, 9.21, 8.96], [2.96, 9.15, 9.0], [0.84, 4.05, 9.0], [3.78, 2.07, 10.22], [0.02, 7.17, 10.23], [3.61, 5.92, 10.7], [0.19, 0.82, 10.7], [4.97, 9.04, 11.83], [6.42, 3.94, 11.83], [1.87, 3.71, 11.96], [1.92, 8.81, 11.96], [5.72, 6.5, 13.19], [5.67, 1.4, 13.19], [2.62, 1.17, 13.32], [1.17, 6.27, 13.32], [3.94, 4.25, 14.39], [7.44, 9.35, 14.39], [3.65, 8.22, 15.0], [0.15, 3.12, 15.0], [4.97, 1.11, 16.07], [6.42, 6.21, 16.07], [1.87, 5.98, 16.2], [1.92, 0.88, 16.2], [5.72, 8.76, 17.43], [5.67, 3.66, 17.43], [2.62, 3.43, 17.56], [1.17, 8.53, 17.56], [3.94, 6.52, 18.63], [7.44, 1.42, 18.63], [3.65, 0.28, 19.24], [0.15, 5.39, 19.24], [4.97, 3.37, 20.31], [6.42, 8.47, 20.31], [1.87, 8.24, 20.44], [1.92, 3.14, 20.44], [5.72, 0.83, 21.68], [5.67, 5.93, 21.68], [2.62, 5.7, 21.8], [1.17, 0.6, 21.8], [3.94, 8.79, 22.87], [7.44, 3.69, 22.87], [3.65, 2.55, 23.48], [0.15, 7.65, 23.48], [4.97, 5.64, 24.56], [6.42, 0.54, 24.56], [1.87, 0.31, 24.68], [1.92, 5.41, 24.68], [5.72, 3.09, 25.92], [5.67, 8.2, 25.92], [2.55, 7.98, 25.99], [1.05, 2.85, 25.98], [3.92, 0.79, 26.9], [7.42, 5.81, 27.32], [3.59, 4.81, 27.25], [0.1, 10.12, 27.81], [4.73, 7.9, 28.96], [7.54, 2.81, 30.37], [2.13, 2.59, 28.64], [1.92, 7.77, 28.77], [5.75, 5.35, 30.61], [5.83, 0.16, 30.6], [2.68, 0.09, 30.38], [2.61, 5.35, 30.42], [4.66, 2.73, 29.76], [7.35, 7.8, 30.58], [3.21, 5.3, 43.52], [6.66, 2.75, 43.52], [5.81, 5.3, 43.58], [4.06, 2.75, 43.59], [0.19, 5.29, 42.02], [2.09, 2.74, 42.02], [4.93, 1.47, 41.46], [4.93, 4.02, 41.46], [7.24, 2.74, 41.11], [2.63, 5.29, 41.1], [6.44, 5.3, 39.72], [3.43, 2.74, 39.72], [1.14, 1.47, 39.35], [1.14, 4.02, 39.35], [5.87, 2.75, 38.81], [4.01, 5.29, 38.82], [6.87, 5.29, 37.22], [3.0, 2.74, 37.21], [1.98, 5.29, 37.23], [0.3, 2.75, 37.22], [4.0, 5.3, 35.65], [5.88, 2.74, 35.63], [1.14, 1.47, 35.08], [1.14, 4.02, 35.08], [3.47, 2.75, 34.72], [6.4, 5.32, 34.72], [2.61, 5.31, 33.31], [7.24, 2.74, 33.3], [4.94, 1.45, 32.9], [4.93, 4.04, 32.9], [2.15, 2.74, 32.54], [0.11, 5.28, 32.52], [3.21, 0.2, 43.52], [6.66, 7.85, 43.52], [5.81, 0.2, 43.58], [4.06, 7.85, 43.59], [0.19, 0.19, 42.02], [2.09, 7.84, 42.02], [4.93, 6.57, 41.46], [4.93, 9.12, 41.46], [7.24, 7.84, 41.11], [2.63, 0.19, 41.1], [6.44, 0.2, 39.72], [3.43, 7.85, 39.72], [1.14, 6.57, 39.35], [1.14, 9.12, 39.35], [5.87, 7.85, 38.81], [4.01, 0.19, 38.82], [6.87, 0.2, 37.21], [2.99, 7.85, 37.21], [1.98, 0.2, 37.22], [0.3, 7.85, 37.23], [4.0, 0.2, 35.64], [5.85, 7.85, 35.68], [1.15, 6.57, 35.1], [1.15, 9.12, 35.1], [3.46, 7.85, 34.72], [6.4, 0.17, 34.72], [2.62, 0.18, 33.29], [7.21, 7.85, 33.4], [4.91, 6.57, 32.89], [4.92, 9.13, 32.88], [2.11, 7.84, 32.54], [0.12, 0.2, 32.51]], "largest_force_eV_per_A": 0.019}, "notes_on_the_results": {"warnings": ["The joined cell has rearranged, moving an atom of Ca in Ca₂Si by 1.9 Å, and another search could end elsewhere."]}, "run_times": ["structure search with the learned potential PET-MAD and D3 (136 atoms): 304 s on 16 vCPUs (AMD EPYC).", "r²SCAN+rVV10 potentials and edges of a bulk crystal in our DFT code (12 atoms): 7 s on 16 vCPUs (AMD EPYC).", "HSE06 band edges of a bulk crystal in our DFT code (12 atoms): 19 s on 16 vCPUs (Intel Xeon).", "r²SCAN+rVV10 relaxation of a slab in our DFT code, 7 runs (64 to 136 atoms): 47 to 292 s each on 16 vCPUs (Intel Xeon).", "r²SCAN+rVV10 single point of a slab in our DFT code, 7 runs (64 to 136 atoms): 50 to 520 s each on 16 vCPUs (Intel Xeon)."]}